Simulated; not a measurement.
{"material": "Fd-3m ZrMo₂(100) on P4/nmm WO₃(001)", "family": "metals on semiconductors and insulators", "design": {"substrate": "WO3", "film": "ZrMo2", "fit": 1}, "method": "One abrupt interface between two stoichiometric slabs in vacuum, at 0 K, with the film strained to the substrate. Indices are on the axes of each space group's standard setting. Each crystal was relaxed beforehand in r²SCAN+rVV10 in VASP. The learned potential PET-MAD ranked its faces and endings, and with D3 chose the arrangement, and but for magnetic metals and some other magnets set the film's thinning and inner displacements and each slab's far face, which DFT holds as they are. r²SCAN+rVV10 in our DFT code (PAW, 480 eV, dipole correction) relaxed up to 6 Å on each side of the interface, and the same atoms of each slab alone, for up to three pairs of endings. The values are those of the pair with the highest work of separation less the cost of its two cuts, which is the potential's less what the bare slabs gain in DFT. Band edges are those of the unstrained bulk crystals in HSE06, plus any spin–orbit shift from r²SCAN in VASP, lined up by the atoms' potentials in each slab's middle, and followed to the interface along any field there.", "check_against_measurements": {"summary": "The barriers were compared with published measurements on 249 pairs, whatever face was measured and with a pair's two barriers related by its measured gap, and were 0.45 eV off for electrons and 0.53 for holes (root mean square), with the largest misses on wide gaps. Their differences between two substrates under one metal beat predicting none, though for electrons only narrowly without the gaps of over 5 eV, but those between two metals on one substrate didn't: they were 0.44 eV off against 0.38, though 70% of those measured at 0.2 eV or more had the right sign. The works were compared with those of 62 pairs, mostly from liquid drops on ceramics or glass and then raised by 28% (the median by which the solid metals' calculated surface energies exceed their liquids' measured surface tensions), and were 0.76 J/m² too high on average, most of all on nitrides, SiC and diamond, and their differences were worse than predicting none (1.04 against 0.54 J/m²). The dipole is unchecked. Where two metals' barriers were calculated to differ by 0.65 eV or more, the measured difference was typically a third of that, so a ranking of metals is the calculation's, and may not hold in real contacts. The 25 electron barriers that were calculated at 0.6 eV or less, with 1.5 eV or more for holes, were 0.5 eV too low on average. About a fifth of the library was added after this comparison: most of its magnets, ordered alloys and semimetals, every crystal of over 24 atoms, and those with Pr, Nd or a noble gas. Eleven electron barriers with those metals, seven of them Cr's, were then 0.77 eV off, or 0.43 without Cr on BN, which was 2.2 eV too low. Three more were stopped unfinished.", "properties": {"electron barrier": {"bar": "missed, with an error in a change of substrate of 0.63 eV, against a bar of 0.40 and 1.31 for predicting no change", "least_change_taken_as_resolved": "0.65 eV"}, "hole barrier": {"bar": "missed, with an error in a change of substrate of 0.80 eV, against a bar of 0.40 and 1.71 for predicting no change", "least_change_taken_as_resolved": "0.8 eV"}}, "failed": {"a barrier's change between two metals on one substrate": "an error of 0.44 eV, against a bar of 0.40 and 0.38 for predicting no change", "work of separation": "an error in a change of 1.04 J/m², against a bar of 0.45 and 0.54 for predicting no change"}}, "known_limit": "Against measurements of liquid metals on crystals with a gap, this method's works of separation did worse than predicting no change. They are those of ideal, clean faces, and can be many times the measured ones, above all on diamond, SiC and nitrides.", "warnings": ["Nothing tests how far the two crystals would react in time, or whether this interface could be grown. Other faces, endings or oxygen contents can give very different values."], "caution": "Some of these results are doubtful; see the notes after them.", "substrate": {"formula": "WO3", "space_group": "P4/nmm", "lattice_lengths_A": [5.302, 5.302, 3.92], "face": "(001)", "cells_in_the_ending": 1, "outer_planes_before_relaxing": "O, WO₄ at 2.0 Å, W at 2.3 Å (the cut goes through a plane of O₂, and leaves it partly filled, with O)", "on_the_relaxed_bare_face": "each element's outermost atom lies at a depth of 0.0 Å for O and 1.7 Å for W", "hse06_gap_eV": 1.66, "r2scan_rvv10_gap_without_spin_orbit_coupling_eV": 0.94, "spin_orbit_coupling_included": true, "bare_ionisation_energy_eV": 8.55, "bare_electron_affinity_eV": 6.88}, "film": {"formula": "ZrMo2", "space_group": "Fd-3m", "lattice_lengths_A": [7.587, 7.587, 7.587], "face": "(100)", "cells_in_the_ending": 1, "outer_planes_before_relaxing": "Zr, Mo₂ at 0.9 Å, Zr at 1.9 Å, Mo₂ at 2.8 Å", "on_the_relaxed_bare_face": "each element's outermost atom lies at a depth of 0.0 Å for Zr and 0.8 Å for Mo", "note": "The lattice lengths are the unstrained crystal's, and the bare levels the strained film's.", "bare_work_function_eV": 3.57}, "fit": "1 cell of ZrMo₂(100) on 1 of WO₃(001), with [01-1] along [100], in 28.1 Å² and 69 atoms; the film is strained by −1.2% and −1.2% in the plane and +1.0% along its normal", "values": {"electron_barrier_eV": -0.91, "hole_barrier_eV": 2.57, "work_of_separation_J_per_m2": 3.31, "shortest_distance_across_A": 2.11, "interface_dipole_eV": -2.4}, "standard_errors": {"electron_barrier_eV": 0.91, "hole_barrier_eV": 0.91, "interface_dipole_eV": 0.91}, "definitions": {"electron_barrier_eV": "The substrate's conduction edge less the Fermi level.", "hole_barrier_eV": "The Fermi level less the substrate's valence edge.", "work_of_separation_J_per_m2": "The energy to part the interface into two relaxed slabs, with the film still strained.", "shortest_distance_across_A": "The shortest distance between an atom of the substrate and one of the film.", "interface_dipole_eV": "How far joining raises the film's levels against the substrate's, from where a common vacuum level puts them.", "standard_errors": "Rough allowances for tied endings, a field in a slab, charge in r²SCAN's bands or a semimetal's gap on the k-mesh. They aren't statistical, and leave out the method's own error."}, "search": ["the learned potential PET-MAD, with D3's dispersion, relaxed 32 placings of 2 pairs of endings, and has a work of separation of 3.42 J/m² for this one", "WO₃ ends, before relaxing and in one cell of its face, in O, WO₄ at 2.0 Å, W at 2.3 Å (the cut goes through a plane of O₂, and leaves it partly filled, with O)", "ZrMo₂ ends, before relaxing and in one cell of its face, in Zr, Mo₂ at 0.9 Å, Zr at 1.9 Å, Mo₂ at 2.8 Å"], "other_endings": ["in the same DFT with ZrMo₂ ending in Mo₂, Zr at 0.9 Å, Mo₂ at 1.9 Å, Zr at 2.8 Å, which ranks 0.70 J/m² behind: electron barrier −1.01 eV, hole barrier 2.67 eV, dipole −2.14 eV and work of separation 2.59 J/m², with a bare work function of 3.73 eV for ZrMo₂ and Zr–O nearest across (its joined cell's furthest atom, of O, moved 0.43 Å; less sure, for charge in r²SCAN's own bands and a negative barrier)"], "bonding": "shortest distance across 2.11 Å (Zr–O, the film's atom first); contacts within 1.17 times their covalent radii and 0.7 Å of both atoms' shortest: Zr–O 17.8 per nm² at 2.11–2.33 Å, Mo–O 10.7 per nm² at 2.21–2.46 Å, Mo–W 3.6 per nm² at 3.12 Å", "structure": {"cell_A": [[5.302, 0.0, 0.0], [0.0, 5.302, 0.0], [0.0, 0.0, 50.4]], "symbols": "O W O O O O W O O W O O O O W O O W O O O O W O O W O O O O W O O W O O O O W O O W O O O O W O Mo Mo Zr Mo Mo Zr Mo Mo Zr Mo Mo Zr Mo Mo Zr Mo Mo Zr Mo Mo Zr", "substrate_atoms": 48, "positions_from_the_learned_potential_A": [[5.3, 2.65, 7.39], [0.01, 2.65, 9.08], [3.95, 1.3, 9.35], [1.35, 1.3, 9.35], [1.35, 4.01, 9.34], [3.94, 4.0, 9.34], [2.66, 0.0, 9.77], [5.3, 2.66, 11.4], [2.65, 5.3, 11.48], [0.0, 2.65, 13.15], [3.98, 1.33, 13.41], [1.33, 1.33, 13.41], [1.33, 3.98, 13.41], [3.98, 3.98, 13.41], [2.65, 0.0, 13.67], [0.0, 2.65, 15.32], [2.65, 0.0, 15.42], [0.0, 2.65, 17.07], [3.98, 1.33, 17.33], [1.33, 1.33, 17.33], [1.33, 3.98, 17.33], [3.98, 3.98, 17.33], [2.65, 0.0, 17.59], [0.0, 2.65, 19.24], [2.65, 0.0, 19.34], [0.0, 2.65, 20.99], [3.98, 1.33, 21.25], [1.33, 1.33, 21.25], [1.33, 3.98, 21.25], [3.98, 3.98, 21.25], [2.65, 0.0, 21.51], [0.0, 2.65, 23.16], [2.65, 0.0, 23.26], [0.0, 2.65, 24.91], [3.98, 1.33, 25.17], [1.33, 1.33, 25.17], [1.33, 3.98, 25.17], [3.98, 3.98, 25.17], [2.65, 0.02, 25.21], [0.02, 2.29, 27.21], [2.66, 0.21, 27.16], [0.18, 2.62, 28.93], [3.92, 1.5, 29.66], [1.25, 1.05, 29.66], [1.68, 3.76, 28.88], [4.43, 4.24, 28.82], [2.81, 5.23, 28.93], [3.11, 4.51, 30.89], [3.76, 5.26, 43.01], [1.45, 5.26, 42.98], [2.6, 2.61, 42.15], [5.25, 1.28, 41.26], [5.25, 3.94, 41.26], [2.6, 5.26, 40.26], [1.27, 2.61, 39.35], [3.93, 2.61, 39.35], [5.25, 5.26, 38.38], [2.6, 3.93, 37.43], [2.59, 1.28, 37.43], [5.25, 2.61, 36.47], [3.93, 5.27, 35.53], [1.26, 5.27, 35.55], [2.6, 2.61, 34.56], [5.23, 1.29, 33.58], [5.26, 3.91, 33.63], [2.58, 5.22, 32.78], [1.32, 2.45, 31.8], [3.85, 2.51, 31.63], [5.15, 5.2, 30.85]], "relaxed_positions_A": [[5.3, 2.65, 7.39], [0.01, 2.65, 9.08], [3.95, 1.3, 9.35], [1.35, 1.3, 9.35], [1.35, 4.01, 9.34], [3.94, 4.0, 9.34], [2.66, 0.0, 9.77], [5.3, 2.66, 11.4], [2.65, 5.3, 11.48], [0.0, 2.65, 13.15], [3.98, 1.33, 13.41], [1.33, 1.33, 13.41], [1.33, 3.98, 13.41], [3.98, 3.98, 13.41], [2.65, 0.0, 13.67], [0.0, 2.65, 15.32], [2.65, 0.0, 15.42], [0.0, 2.65, 17.07], [3.98, 1.33, 17.33], [1.33, 1.33, 17.33], [1.33, 3.98, 17.33], [3.98, 3.98, 17.33], [2.65, 0.0, 17.59], [0.0, 2.65, 19.24], [2.65, 0.0, 19.34], [0.0, 2.65, 20.99], [3.98, 1.33, 21.25], [1.33, 1.33, 21.25], [1.33, 3.98, 21.25], [3.98, 3.98, 21.25], [2.65, 0.0, 21.51], [0.0, 2.65, 23.16], [2.65, 0.0, 23.26], [0.0, 2.65, 24.91], [3.98, 1.33, 25.17], [1.33, 1.33, 25.17], [1.33, 3.98, 25.17], [3.98, 3.98, 25.17], [2.65, 0.02, 25.26], [-0.01, 2.35, 27.12], [2.68, 0.2, 27.18], [0.24, 2.6, 28.84], [4.0, 1.46, 29.65], [1.29, 1.08, 29.66], [1.73, 3.69, 28.83], [4.49, 4.22, 28.8], [2.86, 5.21, 28.97], [3.11, 4.41, 30.85], [3.86, 5.17, 43.03], [1.55, 5.17, 43.0], [2.71, 2.52, 42.17], [5.35, 1.19, 41.28], [5.36, 3.85, 41.27], [2.71, 5.17, 40.28], [1.38, 2.52, 39.37], [4.03, 2.52, 39.36], [5.36, 5.17, 38.4], [2.7, 3.84, 37.45], [2.7, 1.19, 37.45], [5.35, 2.52, 36.49], [4.04, 5.16, 35.54], [1.37, 5.17, 35.56], [2.7, 2.52, 34.56], [5.33, 1.19, 33.58], [5.36, 3.82, 33.61], [2.69, 5.16, 32.78], [1.41, 2.4, 31.73], [3.94, 2.47, 31.62], [5.2, 5.13, 30.81]], "largest_force_eV_per_A": 0.042}, "notes_on_the_results": {"warnings": ["Alone, the slab of WO₃ carries a field, by which its bare levels were moved 0.13 eV.", "WO₃'s bare levels, and so the dipole, are those of its partly filled plane, and may be far from a real surface's. So may the line-up, where the crystals hardly bond.", "The Fermi level has reached r²SCAN's own conduction band, whose carriers hold it back, so the barriers are less sure. The edges are read just behind the relaxed atoms.", "A negative barrier's size isn't reliable, since the edges were corrected after the charge had settled, and the k-mesh misses the band's extremum. It means that there is little or no barrier, and that the other is about the gap."]}, "run_times": ["structure search with the learned potential PET-MAD and D3 (69 atoms): 268 s on 16 vCPUs (AMD EPYC).", "r²SCAN+rVV10 potentials and edges of a bulk crystal in our DFT code (8 atoms): 8 s on 16 vCPUs (Intel Xeon).", "HSE06 band edges of a bulk crystal in our DFT code (8 atoms): 5 s on 16 vCPUs (AMD EPYC).", "r²SCAN+rVV10 relaxation of a slab in our DFT code, 5 runs (21 to 69 atoms): 75 to 794 s each on 16 vCPUs (AMD EPYC, Intel Xeon).", "r²SCAN+rVV10 single point of a slab in our DFT code, 5 runs (21 to 69 atoms): 38 to 292 s each on 16 vCPUs (AMD EPYC, Intel Xeon)."]}